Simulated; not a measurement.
{"formula": "BaAsSe2F", "space_group": "P-1", "property": "Bader charges", "method": {"name": "r²SCAN+rVV10, with Bader's analysis of the density", "program": "our DFT code", "known_error": "In our tests on over 100 crystals, our DFT code's and VASP's mean charges of an element differed by 0.01 e in the median, and by about 0.3 e at most, in perchlorates, where our DFT code's match a calculation with all the electrons."}, "notes": ["Sites are numbered by element in the order of the structure's list, and are given only where an element's atoms differ by 0.05 e or more.", "A Bader charge is not an oxidation state: in a salt it's usually smaller, and in an alloy it also counts how the atoms share the space.", "Our own script averages the atoms' charges, and gives any maximum of the density on a bond between two like atoms of a non-metal or metalloid to those atoms.", "The remaining notes are on the crystal's structure and ground state.", "The gap in r²SCAN+rVV10 is typically 20 to 30% too narrow, by our tests."], "structure": {"cell": {"a": 6.133, "b": 6.32, "c": 13.485, "alpha": 85.13, "beta": 85.75, "gamma": 89.53}, "sites": [["Ba", "2i", 0.2286, 0.4753, 0.1121], ["Ba", "2i", 0.2719, 0.014, 0.8901], ["As", "2i", 0.2574, 0.6389, 0.6267], ["As", "2i", 0.2501, 0.9799, 0.3727], ["Se", "2i", 0.1415, 0.3481, 0.392], ["Se", "2i", 0.2118, 0.9585, 0.202], ["Se", "2i", 0.285, 0.5291, 0.7957], ["Se", "2i", 0.3445, 1.0137, 0.6264], ["F", "2i", -0.0002, 0.751, 0.0026], ["F", "2i", 0.4993, 0.2557, 0.9967]], "relaxed_in": "r²SCAN+rVV10", "starting_structure": "a guess, made by putting other elements into another crystal's structure, and relaxing or resizing it with learned potentials"}, "values": {"mean_charges_e": {"Ba": 1.59, "As": 0.57, "Se": -0.65, "F": -0.85}, "charges_of_unlike_sites_e": {"Se1": -0.44, "Se2": -0.86, "Se3": -0.86, "Se4": -0.45}, "mean_basin_volumes_Å3": {"Ba": 24.3, "As": 24.4, "Se": 33.4, "F": 14.4}}, "ground_state": {"method": "r²SCAN+rVV10", "program": "our DFT code", "energy_above_hull_meV_per_atom": 0, "magnetic_order": "none"}, "run_times": {"this_property": ["Our DFT code, r²SCAN+rVV10 single point with Bader charges (20 atoms, 90 k-points): 32 s on 16 vCPUs (AMD EPYC)."]}}